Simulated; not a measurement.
{"series": "Pairs of a vacancy of Ga with a defect on a site of Ga in zinc-blende GaP, at the charge -4", "what_changes": "the partner", "about": "These values are gathered from the members' own records, and the series may have further members that aren't given here. A pair of members is compared in the methods that have both. The methods disagree on it if two put it in opposite orders, each by more than any stated margin, and it's otherwise too close to tell if one is within that margin. Signs are counted likewise. A percentage is null where the mean size is within the margin. Agreement between methods doesn't show that they're right.", "quantities": [{"quantity": "the relaxation volume with the Fermi level tied to the valence band's edge, in Å³", "methods_and_checks": ["Plane-wave PAW DFT, from supercells' stresses, with each method on its own lattice. Against measurements, and as a share of their mean size, HSE06 missed the volumes of 12 dopants in Si, Ge, GaAs and diamond by 20% on average, the pressure shifts of 16 levels in Si, Ge, GaAs and InP by 19%, and the traceless dipoles of 6 defects in Si and diamond by 26%, with every clear sign right. Most of those levels' shifts are largely the band's own. No other host was checked, and so no oxide or nitride."], "members": [{"member": "Cd on a site of Ga", "note": "In the search this pair lay above its separated parts at every Fermi level, so it isn't bound, and would last only while they can't move. This volume probably depends on the supercell.", "HSE06": -1.8, "DD-r²SCAN": -0.8, "r²SCAN": -1.7}, {"member": "Mg on a site of Ga", "note": "In the search this pair lay above its separated parts at every Fermi level, so it isn't bound, and would last only while they can't move. This volume probably depends on the supercell.", "HSE06": -3.8, "DD-r²SCAN": -2.5, "r²SCAN": -3.4}], "agreement": {"margin": 0.7, "all methods": {"on_each_member's_sign": {"agree": 2, "disagree": 0}, "on_each_pair's_order": {"agree": 1, "disagree": 0}}, "DD-r²SCAN against HSE06": {"on_each_member's_sign": {"agree": 2, "disagree": 0}, "on_each_pair's_order": {"agree": 1, "disagree": 0}, "mean_difference": 1.15, "mean_absolute_difference_as_percent_of_the_mean_size": 41.1, "mean_absolute_difference_in_changes_between_members_as_percent_of_their_mean_size": 15.0}, "r²SCAN against HSE06": {"on_each_member's_sign": {"agree": 2, "disagree": 0}, "on_each_pair's_order": {"agree": 1, "disagree": 0}, "mean_difference": 0.25, "mean_absolute_difference_as_percent_of_the_mean_size": 8.9, "mean_absolute_difference_in_changes_between_members_as_percent_of_their_mean_size": 15.0}}}]}